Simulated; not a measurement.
{"formula": "La3Rh2In4", "space_group": "P-6", "property": "Bader charges", "method": {"name": "r²SCAN, with Bader's analysis of the density", "program": "our DFT code", "known_error": "In our tests on over 100 crystals, our DFT code's and VASP's mean charges of an element differed by 0.01 e in the median, and by about 0.3 e at most, in perchlorates, where our DFT code's match a calculation with all the electrons."}, "notes": ["Sites are numbered by element in the order of the structure's list, and are given only where an element's atoms differ by 0.05 e or more.", "A Bader charge is not an oxidation state: in a salt it's usually smaller, and in an alloy it also counts how the atoms share the space.", "Our own script averages the atoms' charges, and gives any maximum of the density on a bond between two like atoms of a non-metal or metalloid to those atoms.", "Electrons between the atoms, as in an electride, count as an atom's unless the density has a maximum there."], "structure": {"cell": {"a": 7.937, "c": 4.111}, "sites": [["La", "3j", 0.0315, 0.4218, 0], ["Rh", "1a", 0, 0, 0], ["Rh", "1d", "1/3", "2/3", 0.5], ["In", "1f", "2/3", "1/3", 0.5], ["In", "3k", 0, 0.7586, 0.5]], "relaxed_in": "r²SCAN", "starting_structure": "a guess, made by putting other elements into a known structure and scaling its cell"}, "values": {"mean_charges_e": {"La": 1.36, "Rh": -1.32, "In": -0.36}, "charges_of_unlike_sites_e": {"Rh1": -1.17, "Rh2": -1.47, "In1": -0.92, "In2": -0.17}, "mean_basin_volumes_Å3": {"La": 23.2, "Rh": 24.6, "In": 26.4}}, "ground_state": {"method": "r²SCAN", "program": "our DFT code", "energy_above_hull_meV_per_atom": 10, "magnetic_order": "none"}, "run_times": {"this_property": ["Our DFT code, r²SCAN single point with Bader charges (9 atoms, 588 k-points): 48 s on 4 vCPUs (AMD EPYC)."]}}